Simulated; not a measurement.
{"series": "Guests in Ti₂AlC, on the Ti site", "what_changes": "the guest", "about": "These values are gathered from the members' own records, and the series may have further members that aren't given here. A pair of members is compared in the methods that have both. The methods disagree on it if two put it in opposite orders, each by more than any stated margin, and it's otherwise too close to tell if one is within that margin. Signs are counted likewise. A percentage is null where the mean size is within the margin. Agreement between methods doesn't show that they're right.", "quantities": [{"quantity": "the solution energy from the guest's element, with the replaced atom going to its own pure element, in eV", "methods_and_checks": ["Calculated in the DFT code at 0 K, at r²SCAN's structures, which began from a learned potential's search. The other methods are single points. These solution energies haven't been checked against measurements."], "members": [{"member": "Li", "r²SCAN": 3.0, "PBEsol": 3.1, "RPBE": 2.82, "optB86b-vdW": 2.94}, {"member": "Be", "r²SCAN": 2.96, "PBEsol": 2.89, "RPBE": 2.74, "optB86b-vdW": 2.8}, {"member": "Na", "r²SCAN": 4.48, "PBEsol": 4.71, "RPBE": 4.4, "optB86b-vdW": 4.44}, {"member": "Mg", "r²SCAN": 2.51, "PBEsol": 2.62, "RPBE": 2.43, "optB86b-vdW": 2.47}, {"member": "Si", "r²SCAN": 2.99, "PBEsol": 2.57, "RPBE": 2.78, "optB86b-vdW": 2.75}, {"member": "K", "r²SCAN": 6.27, "PBEsol": 6.43, "RPBE": 6.28, "optB86b-vdW": 6.08}, {"member": "Ca", "r²SCAN": 3.2, "PBEsol": 3.29, "RPBE": 3.16, "optB86b-vdW": 3.03}, {"member": "Sc", "r²SCAN": 0.74, "PBEsol": 0.8, "RPBE": 0.74, "optB86b-vdW": 0.7}, {"member": "V", "r²SCAN": 0.44, "PBEsol": 0.37, "RPBE": 0.37, "optB86b-vdW": 0.41}, {"member": "Cr", "r²SCAN": 1.53, "PBEsol": 1.18, "RPBE": 1.22, "optB86b-vdW": 1.22}, {"member": "Fe", "r²SCAN": 2.25, "PBEsol": 1.84, "RPBE": 1.89, "optB86b-vdW": 1.88}, {"member": "Co", "r²SCAN": 2.56, "PBEsol": 2.15, "RPBE": 2.17, "optB86b-vdW": 2.17}, {"member": "Ni", "r²SCAN": 2.68, "PBEsol": 2.46, "RPBE": 2.39, "optB86b-vdW": 2.45}, {"member": "Cu", "r²SCAN": 3.35, "PBEsol": 3.29, "RPBE": 3.13, "optB86b-vdW": 3.23}, {"member": "Zn", "r²SCAN": 3.16, "PBEsol": 3.17, "RPBE": 3.04, "optB86b-vdW": 3.09}, {"member": "Ga", "r²SCAN": 3.05, "PBEsol": 2.93, "RPBE": 2.93, "optB86b-vdW": 2.95}, {"member": "Ge", "r²SCAN": 3.96, "PBEsol": 3.54, "RPBE": 3.67, "optB86b-vdW": 3.63}, {"member": "Y", "r²SCAN": 1.84, "PBEsol": 1.91, "RPBE": 1.77, "optB86b-vdW": 1.75}, {"member": "Zr", "r²SCAN": 0.46, "PBEsol": 0.44, "RPBE": 0.36, "optB86b-vdW": 0.4}, {"member": "Nb", "r²SCAN": 0.29, "PBEsol": 0.24, "RPBE": 0.2, "optB86b-vdW": 0.26}, {"member": "Mo", "r²SCAN": 0.75, "PBEsol": 0.56, "RPBE": 0.59, "optB86b-vdW": 0.62}, {"member": "Ru", "r²SCAN": 1.27, "PBEsol": 1.1, "RPBE": 1.13, "optB86b-vdW": 1.15}, {"member": "Rh", "r²SCAN": 1.44, "PBEsol": 1.29, "RPBE": 1.31, "optB86b-vdW": 1.32}, {"member": "Pd", "r²SCAN": 2.29, "PBEsol": 2.11, "RPBE": 2.11, "optB86b-vdW": 2.12}, {"member": "Ag", "r²SCAN": 3.74, "PBEsol": 3.6, "RPBE": 3.54, "optB86b-vdW": 3.55}, {"member": "Cd", "r²SCAN": 3.64, "PBEsol": 3.62, "RPBE": 3.57, "optB86b-vdW": 3.55}, {"member": "In", "r²SCAN": 3.35, "PBEsol": 3.36, "RPBE": 3.39, "optB86b-vdW": 3.35}, {"member": "Sn", "r²SCAN": 3.53, "PBEsol": 3.4, "RPBE": 3.44, "optB86b-vdW": 3.43}, {"member": "Sb", "r²SCAN": 4.36, "PBEsol": 4.01, "RPBE": 4.14, "optB86b-vdW": 4.09}, {"member": "La", "r²SCAN": 2.92, "PBEsol": 2.98, "RPBE": 2.81, "optB86b-vdW": 2.81}, {"member": "Hf", "r²SCAN": 0.28, "PBEsol": 0.28, "RPBE": 0.26, "optB86b-vdW": 0.27}, {"member": "W", "r²SCAN": 0.82, "PBEsol": 0.6, "RPBE": 0.65, "optB86b-vdW": 0.66}, {"member": "Re", "r²SCAN": 0.89, "PBEsol": 0.7, "RPBE": 0.78, "optB86b-vdW": 0.78}, {"member": "Ir", "r²SCAN": 1.26, "PBEsol": 1.11, "RPBE": 1.17, "optB86b-vdW": 1.15}, {"member": "Pt", "r²SCAN": 1.75, "PBEsol": 1.6, "RPBE": 1.64, "optB86b-vdW": 1.62}, {"member": "Au", "r²SCAN": 3.22, "PBEsol": 3.09, "RPBE": 3.04, "optB86b-vdW": 3.04}, {"member": "Bi", "r²SCAN": 5.01, "PBEsol": 4.78, "RPBE": 4.76, "optB86b-vdW": 4.72}], "agreement": {"margin": 0.05, "PBEsol against r²SCAN": {"on_each_member's_sign": {"agree": 37, "disagree": 0}, "on_each_pair's_order": {"agree": 634, "disagree": 9, "too_close_to_tell": 23}, "mean_difference": -0.111, "mean_absolute_difference_as_percent_of_the_mean_size": 6.4, "mean_absolute_difference_in_changes_between_members_as_percent_of_their_mean_size": 11.9}, "RPBE against r²SCAN": {"on_each_member's_sign": {"agree": 37, "disagree": 0}, "on_each_pair's_order": {"agree": 641, "disagree": 2, "too_close_to_tell": 23}, "mean_difference": -0.146, "mean_absolute_difference_as_percent_of_the_mean_size": 6.0, "mean_absolute_difference_in_changes_between_members_as_percent_of_their_mean_size": 6.9}, "optB86b-vdW against r²SCAN": {"on_each_member's_sign": {"agree": 37, "disagree": 0}, "on_each_pair's_order": {"agree": 644, "disagree": 2, "too_close_to_tell": 20}, "mean_difference": -0.145, "mean_absolute_difference_as_percent_of_the_mean_size": 5.8, "mean_absolute_difference_in_changes_between_members_as_percent_of_their_mean_size": 6.9}}}]}